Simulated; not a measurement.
{"film": "amorphous In–Ga oxide (In:Ga = 1:5)", "defect": "one added O", "series": "Added O atoms in amorphous In–Ga oxide (In:Ga = 1:5), from site to site", "method": "Plane-wave PAW DFT in our DFT code, at the one k-point (¼, ¼, ¼) and at the film's own fixed lattice. r²SCAN found the structures, with the middle of a smooth cutoff at 330 eV in the searches and then at 540 eV. HSE06, DD-PBE0 and HISS are single points at those structures, at 510 eV. DD-PBE0 has 1/ε∞ = 0.298 of exact exchange, by the film's calculated ε∞, and HISS is a double range-separated hybrid. An even number of electrons was relaxed without spin, and then tested for a lower magnetic state in r²SCAN, but in the hybrids only at a peroxide's saddles with a narrow gap. \"HSE06, relaxed\" is no single point, but has each structure converged again in HSE06. At each charge DFT relaxed starting structures about the site. Where a first round of those gave a form of the wanted sort, with an even number of electrons, a learned potential proposed more. The lowest form of that sort was taken, which needn't be the lowest in the cell. Where hops were searched, it then settled, step by step, into any lower minimum that it reaches with its charge kept, either over less than 0.2 eV or, if that minimum is no hop away, by a way no higher than its lowest hop. The film wasn't annealed about it. At −2 the added O is an oxide ion like the rest, and is taken to be the one that is left over when all O are matched to the perfect film's sites by the least movement. At 0 two O are bonded, as a peroxide. The first starts lay within about 3.5 Å of the chosen O, and were followed wherever they relaxed to. The charge −1, which has one hole within 4.2 Å of the added O, was searched from their forms. A single hole counts as trapped if two atoms have at least 0.45 of its spin in r²SCAN, by Hirshfeld's moments. r²SCAN tends to spread a hole, and to distort the film too little about it. It may find none where a hybrid would, and the hybrids' single points may bind one too weakly. That, or a missed form, would make the correlation energy U too low. So a hole was also relaxed in HSE06 directly, with the metals pushed back from one O near the defect, and the spin set there. It began from r²SCAN's lowest minimum, or from the form with no hole, and r²SCAN's starts may include its result. In \"HSE06, relaxed\", levels and comparisons between sites take the lower of the two forms, unless that hole went over 4.2 Å away. Where it's over 0.1 eV the lower, those comparisons leave out the other methods' values that involve this charge, as a film's means always do. They leave out those values in every method where HSE06's hole didn't stay at the defect, and r²SCAN's lies over 0.2 eV above one that spread or went elsewhere. A hop moves the defect by over 1.5 Å, or changes which anions are bonded to each other. It keeps its charge all the way, and in r²SCAN has a barrier back of at least 0.15 eV. Ways on which the charge leaves for a band weren't aimed at, and don't count. An oxide ion often moves by pushing on the next, so any O within 3 Å of it may make that move. But where the spare's own place moves no more than 1.5 Å, it's called a rearrangement, and isn't ranked among the ion's hops. A peroxide's paths were searched without spin, so a lower one on which its two holes part would be missed. A hop's barrier is r²SCAN's highest saddle over the start, with no zero-point energy or correction for images. Where it has several, those within 0.1 eV of that one were tested too, and some lower ones, as where its prefactor is large. So was every saddle at which a peroxide's bond is over 1.6 Å long, or shared with a third O, as the hybrids raise those. Its rate adds the waiting time over any of them that lengthens the wait by a quarter or more in some method. An untested one may still be the slowest. A rate is along that one way, and counts no time in any minimum but the start. A hop's end may fall further. A single hop may be undone, so these aren't the activation energies of diffusion. Climbing-image nudged elastic bands (NEBs) ran towards the likeliest neighbouring minima. A saddle was sought at each hump, and any that converged was relaxed down both sides, until saddles, or NEBs with no hump, joined the two ends, or a few rounds had run. The lowest hops found are given, with each sort of end in turn. Rates are from harmonic transition-state theory with quantum modes and no thermal expansion, times Skodje and Truhlar's tunnelling factor for a parabolic barrier. A prefactor is one saddle's rate divided by exp(−barrier/kT), so it includes the zero-point energy, which the barrier leaves out. Every method's rate has r²SCAN's prefactor, in which any other mode within 15 cm⁻¹ of zero counts as 15. The modes are the whole cell's, at the lower cutoff. Structures and charges are r²SCAN's. A way that was still unjoined after a few rounds of NEBs was dropped, unless those put it under every joined hop, in which case more were run. In, Ga and Zn count as bonded to O, F or N within 2.65, 2.35 and 2.5 Å, and to Cl within 0.35 more. Two anions are bonded within 2.1 Å, or 2.3 with Cl. A metal's count of O leaves out an added O₂. Its bond to O is broken or made if it passes that length by 0.15 Å on both sides.", "film's_making": "The film is modelled by 8 cubic, periodic and stoichiometric cells of 180 atoms, with no surface and no hydrogen of their own. A learned potential cooled each from a melt, at 10 K/ps from 1,900 to 700 K, at no pressure. r²SCAN relaxed the cells to zero pressure, though a cube keeps a shear stress of about 1 GPa, and aged them: it put a vacancy (neutral, and +2) or a proton at each O, or a hydride beside each metal atom, relaxed, undid that and relaxed again, and kept any form that was over 0.04 eV lower with no O–O or metal–metal bond. A wider search can still find lower ones. A sputtered or ALD film isn't made so, and its structure may differ.", "known_errors": "At 14 sites of seven such defects in two compositions, r²SCAN's search was repeated with about twice the starts and paths. Two, of F and Cl in an O's place, found lower starts and hadn't ended. Of the others' 14 lowest barriers, eight stayed within 0.05 eV, and six fell, by 3 to 23%, so a lower hop is often missed. Converged again in cells four times as large, in r²SCAN at the lower cutoff, 13 barriers moved by 0.06 eV (root mean square; 4% of their mean), and one of them by about 20%. Another, which moves 26 atoms, didn't converge there. At the same structures, 94 r²SCAN barriers, none of them O₂'s, differed in VASP by 0.05 eV (root mean square; 4% of their mean), and the oxide ion's by 9%. Against the RPA at the same structures, 131 barriers of F, Cl, N₂ and the oxide ion differed by 8% in r²SCAN, 4% in HSE06, 5% in DD-PBE0 and 14% in HISS (root mean squares, over their mean of 1.3 eV). But 31 of a peroxide were on average 5% under the RPA's in r²SCAN, and 28% over it in HSE06, 33% in DD-PBE0 and 55% in HISS. These defects' prefactors weren't tested, and nor was the harmonic approximation.", "lab_check": "We know of no measured barrier or rate that is surely this defect's, so these values are unchecked.", "cell": {"atoms": "In12 Ga60 O108", "side_Å": 12.97, "film's_density_g/cm³": 5.5}, "site": "cell 1, site 81, an O that was chosen at random, apart from its cell's others", "charges": [{"charge": "−2", "start": {"it_is": "an oxide ion", "its_anions": [{"atom": "O", "its_metals_(and_how_many_O_each_has)": "Ga at 1.95 Å (5 O), Ga at 1.97 Å (5 O), Ga at 1.98 Å (6 O), In at 2.19 Å (6 O)", "Bader_charge_e": -1.31}]}, "other_charges'_lowest_forms,_with_electrons_at_the_conduction_edge": {"0": {"away_Å": 1.9, "over_this_start,_with_that_move_but_no_barrier_eV": {"r²SCAN": 1.95, "HSE06": 2.35, "DD-PBE0": 3.37, "HISS": 3.21, "HSE06, relaxed": 2.4}}, "−1": {"away_Å": 0.5, "over_this_start,_with_that_move_but_no_barrier_eV": {"r²SCAN": 1.45, "HSE06": 1.78, "DD-PBE0": 2.28, "HISS": 2.21, "HSE06, relaxed": 1.8}}}, "search": "43 relaxations at neighbouring places, 15 NEBs and 15 saddles, some of which may be the same", "hops": [{"hop": "the spare oxide ion moves on", "the_spare's_place_moves,_whichever_O_takes_it,_by_Å": 3.84, "saddles_on_the_way": 2, "film's_change": {"furthest_move": "O by 2.30 Å", "move_over_0.5_Å": "7 O and 1 Ga", "bonds_broken": "1 In–O and 3 Ga–O", "bonds_made": "4 Ga–O"}, "saddle": {"its_unstable_mode_moves_most": "O", "moving_O's_metals": "Ga at 1.77 Å (4 O), In at 2.09 Å (5 O)", "atoms_within_3.5_Å_of_the_moving_O_xyz": "O 0.00 0.00 0.00; Ga 1.18 -0.24 -1.30; In 0.67 -0.84 1.79; O -2.66 0.23 0.06; O 0.76 -2.56 0.68; Ga -1.93 1.27 1.54; O 1.40 1.53 -1.89; O -1.16 -0.09 2.58; Ga -2.18 1.43 -1.25; O 1.65 1.04 2.19; O 2.68 -1.26 -0.96; O -1.79 2.57 0.13; O 0.65 -0.61 -3.08; Ga -0.27 -3.41 -0.57", "imaginary_wavenumber_cm⁻¹": 72}, "end": {"it_is": "an oxide ion", "its_anions": [{"atom": "O", "its_metals_(and_how_many_O_each_has)": "Ga at 1.83 Å (5 O), Ga at 1.88 Å (5 O), In at 2.11 Å (6 O)", "Bader_charge_e": -1.29}]}, "end_over_the_start_eV": {"r²SCAN": -0.24, "HSE06": -0.22, "DD-PBE0": -0.2, "HISS": -0.2, "HSE06, relaxed": -0.23}, "barrier_eV": {"r²SCAN": 0.55, "HSE06": 0.57, "DD-PBE0": 0.56, "HISS": 0.49, "HSE06, relaxed": 0.56}, "barrier's_range_across_methods": {"eV": 0.07, "percent_of_their_mean": 13}, "repeats": [{"method": "Exact exchange with RPA correlation in our DFT code, on r²SCAN's orbitals, with a screening cutoff of 200 eV and at the same k-point and structures. The program warns of so coarse a mesh, but in one InGaZnO₄ cell a 2×2×2 one moved a level and two barriers of vacancies or H by under 0.01 eV (about 1% of a barrier).", "barrier_eV": 0.6}], "zero-point_change_eV": -0.01, "rates": {"100 °C": {"prefactor_THz": 91.0, "log10_of_the_rate_per_second": {"r²SCAN": 6.5, "HSE06": 6.3, "DD-PBE0": 6.4, "HISS": 7.3, "HSE06, relaxed": 6.4}, "range_in_decades": 1.0}, "250 °C": {"prefactor_THz": 100.0, "log10_of_the_rate_per_second": {"r²SCAN": 8.7, "HSE06": 8.6, "DD-PBE0": 8.6, "HISS": 9.2, "HSE06, relaxed": 8.6}, "range_in_decades": 0.7}, "400 °C": {"prefactor_THz": 110.0, "log10_of_the_rate_per_second": {"r²SCAN": 9.9, "HSE06": 9.8, "DD-PBE0": 9.8, "HISS": 10.3, "HSE06, relaxed": 9.8}, "range_in_decades": 0.5}}}, {"hop": "the spare oxide ion moves on", "the_spare's_place_moves,_whichever_O_takes_it,_by_Å": 4.12, "saddles_on_the_way": 2, "film's_change": {"furthest_move": "O by 1.91 Å", "move_over_0.5_Å": "6 O", "bonds_broken": "1 In–O and 4 Ga–O", "bonds_made": "2 In–O and 3 Ga–O"}, "saddle": {"its_unstable_mode_moves_most": "O", "moving_O's_metals": "Ga at 1.79 Å (5 O), In at 2.03 Å (6 O)", "atoms_within_3.5_Å_of_the_moving_O_xyz": "O 0.00 0.00 0.00; Ga -0.79 1.41 0.78; In 0.28 -1.44 -1.40; O -0.66 0.37 2.46; O 0.36 0.31 -2.72; O -0.70 2.56 -0.92; O 0.77 -2.74 0.22; O 2.52 -0.55 1.21; Ga 1.95 1.15 1.80; Ga -1.13 1.37 -2.46; O 0.65 2.54 1.56; O -1.79 -2.16 -1.22; Ga 1.64 -2.04 1.64; O -2.63 0.86 -1.40; O 2.60 1.72 -0.17; Ga -1.79 -1.08 2.62; In 3.26 -0.15 -0.78; Ga -3.11 -0.87 -0.93; O 2.30 -1.54 -1.98; O -2.54 2.00 1.06", "imaginary_wavenumber_cm⁻¹": 69}, "end": {"it_is": "an oxide ion", "its_anions": [{"atom": "O", "its_metals_(and_how_many_O_each_has)": "Ga at 1.91 Å (6 O), Ga at 1.98 Å (6 O), In at 2.21 Å (7 O)", "Bader_charge_e": -1.33}]}, "end_over_the_start_eV": {"r²SCAN": 0.16, "HSE06": 0.26, "DD-PBE0": 0.3, "HISS": 0.38, "HSE06, relaxed": 0.25}, "barrier_eV": {"r²SCAN": 0.66, "HSE06": 0.66, "DD-PBE0": 0.65, "HISS": 0.6, "HSE06, relaxed": 0.66}, "barrier's_range_across_methods": {"eV": 0.07, "percent_of_their_mean": 10}, "zero-point_change_eV": 0.01, "rates": {"100 °C": {"prefactor_THz": 3.3, "log10_of_the_rate_per_second": {"r²SCAN": 3.6, "HSE06": 3.6, "DD-PBE0": 3.7, "HISS": 4.5, "HSE06, relaxed": 3.6}, "range_in_decades": 0.9}, "250 °C": {"prefactor_THz": 3.7, "log10_of_the_rate_per_second": {"r²SCAN": 6.2, "HSE06": 6.2, "DD-PBE0": 6.3, "HISS": 6.8, "HSE06, relaxed": 6.2}, "range_in_decades": 0.6}, "400 °C": {"prefactor_THz": 3.9, "log10_of_the_rate_per_second": {"r²SCAN": 7.7, "HSE06": 7.6, "DD-PBE0": 7.7, "HISS": 8.1, "HSE06, relaxed": 7.7}, "range_in_decades": 0.5}}}], "barriers_of_the_other_hops_that_were_found,_in_r²SCAN_at_the_lower_cutoff_eV": [0.67, 1.15, 1.32, 1.53], "notes": ["While its hops were searched, it settled 0.11 eV under the first search's lowest form, in r²SCAN, and they start from there.", "r²SCAN's search also met a minimum 0.24 eV under the start, with the defect 3.8 Å away and 9 of the atoms moved by over 0.5 Å."]}, {"charge": "0", "start": {"it_is": "a peroxide ion", "bonds": ["O–O at 1.476 Å"], "its_anions": [{"atom": "O", "its_metals_(and_how_many_O_each_has)": "Ga at 1.97 Å (4 O), Ga at 2.01 Å (5 O)", "Bader_charge_e": -0.75}, {"atom": "O", "its_metals_(and_how_many_O_each_has)": "Ga at 1.95 Å (5 O), In at 2.23 Å (6 O)", "Bader_charge_e": -0.7}]}, "other_charges'_lowest_forms,_with_electrons_at_the_conduction_edge": {"−1": {"away_Å": 1.4, "over_this_start,_with_that_move_but_no_barrier_eV": {"r²SCAN": -0.51, "HSE06": -0.57, "DD-PBE0": -1.09, "HISS": -1.0, "HSE06, relaxed": -0.6}}, "−2": {"away_Å": 1.9, "over_this_start,_with_that_move_but_no_barrier_eV": {"r²SCAN": -1.95, "HSE06": -2.35, "DD-PBE0": -3.37, "HISS": -3.21, "HSE06, relaxed": -2.4}}}, "search": "36 relaxations at neighbouring places, 17 NEBs and 20 saddles, some of which may be the same", "hops": [{"hop": "the O–O bond passes to another pair of O", "saddles_on_the_way": 1, "film's_change": {"furthest_move": "O by 1.16 Å", "move_over_0.5_Å": "3 O and 1 Ga", "bonds_broken": "2 In–O and 1 Ga–O", "bonds_made": "1 In–O and 1 Ga–O"}, "saddle": {"its_unstable_mode_moves_most": "O", "bonds": ["O–O at 1.850 Å", "O–O at 1.950 Å"], "its_anions": [{"atom": "O", "its_metals_(and_how_many_O_each_has)": "Ga at 1.87 Å (4 O), Ga at 1.93 Å (5 O)", "Bader_charge_e": -1.04}, {"atom": "O", "its_metals_(and_how_many_O_each_has)": "Ga at 1.86 Å (4 O), Ga at 2.02 Å (5 O), Ga at 2.28 Å (6 O)", "Bader_charge_e": -1.08}, {"atom": "O", "its_metals_(and_how_many_O_each_has)": "Ga at 1.87 Å (4 O), In at 2.42 Å (6 O)", "Bader_charge_e": -0.69}], "moving_O's_metals": "Ga at 1.87 Å (4 O), In at 2.42 Å (6 O)", "atoms_within_3.5_Å_of_the_moving_O_xyz": "O 0.00 0.00 0.00; O -1.13 0.40 -1.41; Ga -0.10 1.84 0.36; O 0.89 -0.34 1.70; In 1.00 -1.39 -1.71; Ga -0.73 -1.00 2.33; Ga -2.32 -1.02 -1.13; O -1.03 -2.35 -1.37; O 1.52 -2.53 -0.05; O -1.85 2.27 0.58; O 0.16 2.72 -1.26; O 1.19 0.43 -2.86; O 1.16 2.44 1.58; O -2.98 -0.80 0.57; Ga -0.33 1.51 -2.77; Ga 2.27 -1.79 1.45; O -1.90 0.47 2.60; Ga 2.61 1.15 1.65; O -0.99 -2.69 1.78", "imaginary_wavenumber_cm⁻¹": 288}, "end": {"it_is": "a peroxide ion", "bonds": ["O–O at 1.480 Å"], "its_anions": [{"atom": "O", "its_metals_(and_how_many_O_each_has)": "Ga at 1.91 Å (4 O), Ga at 2.17 Å (5 O)", "Bader_charge_e": -0.73}, {"atom": "O", "its_metals_(and_how_many_O_each_has)": "Ga at 1.89 Å (4 O), In at 2.47 Å (6 O)", "Bader_charge_e": -0.71}]}, "end_over_the_start_eV": {"r²SCAN": 0.35, "HSE06": 0.32, "DD-PBE0": 0.32, "HISS": 0.3, "HSE06, relaxed": 0.31}, "barrier_eV": {"r²SCAN": 1.03, "HSE06": 1.43, "DD-PBE0": 1.55, "HISS": 1.78, "HSE06, relaxed": 1.42}, "barrier's_range_across_methods": {"eV": 0.75, "percent_of_their_mean": 52}, "repeats": [{"method": "Exact exchange with RPA correlation in our DFT code, on r²SCAN's orbitals, with a screening cutoff of 200 eV and at the same k-point and structures. The program warns of so coarse a mesh, but in one InGaZnO₄ cell a 2×2×2 one moved a level and two barriers of vacancies or H by under 0.01 eV (about 1% of a barrier).", "barrier_eV": 1.13}], "zero-point_change_eV": -0.03, "rates": {"100 °C": {"prefactor_THz": 39.0, "log10_of_the_rate_per_second": {"r²SCAN": -0.4, "HSE06": -5.7, "DD-PBE0": -7.4, "HISS": -10.5, "HSE06, relaxed": -5.6}, "range_in_decades": 10.1}, "250 °C": {"prefactor_THz": 35.0, "log10_of_the_rate_per_second": {"r²SCAN": 3.6, "HSE06": -0.2, "DD-PBE0": -1.4, "HISS": -3.6, "HSE06, relaxed": -0.1}, "range_in_decades": 7.2}, "400 °C": {"prefactor_THz": 34.0, "log10_of_the_rate_per_second": {"r²SCAN": 5.8, "HSE06": 2.8, "DD-PBE0": 1.9, "HISS": 0.2, "HSE06, relaxed": 2.9}, "range_in_decades": 5.6}}}], "barriers_of_the_other_hops_that_were_found,_in_r²SCAN_at_the_lower_cutoff_eV": [1.55, 1.61, 1.61, 1.9, 1.97, 2.09], "notes": ["In r²SCAN, HSE06, DD-PBE0, HISS and relaxed HSE06, another charge's lowest form lies under the top of every hop that was found, so it may sooner change its charge in a film that has free electrons. Doing so in place may take more."]}], "note_on_the_runs": "A run of rough relaxations has up to four, with the time of all and the steps of the longest.", "run_times": ["rough r²SCAN relaxations of a search, in our DFT code, 21 runs (181 atoms): 363 to 1,421 s each on 4 vCPUs (AMD EPYC, AMD EPYC 9755, Intel Xeon).", "rough r²SCAN bands, with their saddles and descents, in our DFT code, 32 runs (181 atoms): 292 to 5,395 s each on 4 vCPUs (AMD EPYC, AMD EPYC 9755, Intel Xeon).", "r²SCAN saddle search and single point, in our DFT code, 3 runs (181 atoms): 406 to 848 s each on 8 vCPUs (Intel Xeon).", "single points in HSE06, DD-PBE0, HISS, with the search for lower states, in our DFT code, 6 runs (181 atoms): 38 to 44 s each on one H100.", "HSE06 saddle search and single point, in our DFT code, 3 runs (181 atoms): 26 to 28 s each on one H100.", "r²SCAN relaxation and single point, in our DFT code, 3 runs (181 atoms): 300 to 310 s each on 8 vCPUs (AMD EPYC 9755, Intel Xeon).", "HSE06 relaxation and single point, in our DFT code, 3 runs (181 atoms): 22 to 35 s each on one H100.", "the whole cell's rough r²SCAN force constants, by finite differences, in our DFT code, 5 runs (181 atoms): 183 to 208 s each on one H100.", "single point with r²SCAN, then the RPA, in our DFT code, 4 runs (181 atoms): 95 to 102 s each on one H100."]}